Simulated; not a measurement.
{"material": "I-4 Hg₂GeSe₄(001) on Ia-3 Mg₃P₂(110)", "family": "junctions of semiconductors and insulators", "design": {"substrate": "Mg3P2", "film": "Hg2GeSe4", "fit": 1}, "method": "One abrupt interface between two stoichiometric slabs in vacuum, at 0 K, with the film strained to the substrate. Indices are on the axes of each space group's standard setting. Each crystal was relaxed beforehand in r²SCAN+rVV10 in VASP. The learned potential PET-MAD ranked its faces and endings, and with D3 chose the arrangement, and but for magnetic metals and some other magnets set the film's thinning and inner displacements and each slab's far face, which DFT holds as they are. r²SCAN+rVV10 in our DFT code (PAW, 480 eV, dipole correction) relaxed up to 6 Å on each side of the interface, and the same atoms of each slab alone, for up to three pairs of endings. The values are those of the pair with the highest work of separation less the cost of its two cuts, which is the potential's less what the bare slabs gain in DFT. Band edges are those of the unstrained bulk crystals in HSE06, plus any spin–orbit shift from r²SCAN in VASP, lined up by the atoms' potentials in each slab's middle, and followed to the interface along any field there.", "check_against_measurements": {"summary": "The valence offsets were compared with published measurements on 103 pairs, whatever face was measured, and the conduction offsets on 40, many of them derived from measured gaps. They were 0.91 and 0.93 eV off (root mean square). Half of the valence offsets were within 0.38 eV, but 19 missed by over 1 eV, and the worst by 3.9 eV. Sorted afterwards, those with a face that is said to be made neutral by a partly filled plane, or with a warning of a field, did no better than predicting no change, and those with a gap of over 6 eV were about 1.2 eV off. The work and the dipole are unchecked. About a fifth of the library was added after this comparison: most of its magnets, ordered alloys and semimetals, every crystal of over 24 atoms, and those with Pr, Nd or a noble gas.", "properties": {"valence offset": {"bar": "missed, with a mean error in a change of 0.92 eV, against a bar of 0.35 and 1.76 for predicting no change", "least_change_taken_as_resolved": "0.95 eV"}, "conduction offset": {"bar": "missed, with a mean error in a change of 0.70 eV, against a bar of 0.35 and 1.42 for predicting no change", "least_change_taken_as_resolved": "0.95 eV"}}}, "known_limit": "Our DFT code often warns that a k-mesh, which is shifted off Γ, lacks the crystal's symmetry. For 107 bulk crystals with that warning, the HSE06 gaps were within 0.1 eV of VASP's. Its effect on the slabs is untested.", "warnings": ["Only those faces of Mg₃P₂ that have small cells were tried, so it may have one of lower energy.", "Nothing tests how far the two crystals would react in time, or whether this interface could be grown. Other faces, endings or oxygen contents can give very different values."], "caution": "Some of these results are doubtful; see the notes after them.", "substrate": {"formula": "Mg3P2", "space_group": "Ia-3", "lattice_lengths_A": [11.969, 11.969, 11.969], "face": "(110)", "cells_in_the_ending": 1, "outer_planes_before_relaxing": "Mg₄P₃, Mg₂P at 0.4 Å, Mg₃P₃ at 2.2 Å, Mg₃P at 2.5 Å", "on_the_relaxed_bare_face": "each element's outermost atom lies at a depth of 0.0 Å for P and 0.3 Å for Mg", "hse06_gap_eV": 2.23, "r2scan_rvv10_gap_without_spin_orbit_coupling_eV": 1.91, "spin_orbit_coupling_included": false, "bare_ionisation_energy_eV": 5.54, "bare_electron_affinity_eV": 3.31}, "film": {"formula": "Hg2GeSe4", "space_group": "I-4", "lattice_lengths_A": [5.728, 5.728, 11.331], "face": "(001)", "cells_in_the_ending": 2, "outer_planes_before_relaxing": "Hg, Se₄ at 1.3 Å, Hg₂Ge₂ at 2.8 Å", "on_the_relaxed_bare_face": "each element's outermost atom lies at a depth of 0.0 Å for Hg, 0.1 Å for Se and 1.5 Å for Ge", "note": "The lattice lengths are the unstrained crystal's, and the bare levels the strained film's.", "hse06_gap_eV": 1.12, "r2scan_rvv10_gap_without_spin_orbit_coupling_eV": 0.77, "spin_orbit_coupling_included": true, "bare_ionisation_energy_eV": 5.79, "bare_electron_affinity_eV": 4.67}, "fit": "6 cells of Hg₂GeSe₄(001) on 2 of Mg₃P₂(110), with [010] along [001], in 202.6 Å² and 368 atoms; the film is strained by +4.5% and −1.5% in the plane and −1.3% along its normal", "values": {"valence_offset_eV": -0.06, "conduction_offset_eV": -1.17, "work_of_separation_J_per_m2": 0.7, "shortest_distance_across_A": 2.31, "interface_dipole_eV": 0.19, "alignment": "between types I and II, as the two valence edges are nearly level"}, "standard_errors": {"work_of_separation_J_per_m2": 0.01, "valence_offset_eV": 0.08, "conduction_offset_eV": 0.08, "interface_dipole_eV": 0.13}, "definitions": {"valence_offset_eV": "The film's valence edge less the substrate's.", "conduction_offset_eV": "The film's conduction edge less the substrate's.", "work_of_separation_J_per_m2": "The energy to part the interface into two relaxed slabs, with the film still strained.", "shortest_distance_across_A": "The shortest distance between an atom of the substrate and one of the film.", "interface_dipole_eV": "How far joining raises the film's levels against the substrate's, from where a common vacuum level puts them.", "standard_errors": "Rough allowances for tied endings, a field in a slab, charge in r²SCAN's bands or a semimetal's gap on the k-mesh. They aren't statistical, and leave out the method's own error."}, "search": ["the learned potential PET-MAD, with D3's dispersion, relaxed 32 placings of 2 pairs of endings, and has a work of separation of 0.74 J/m² for this one", "Mg₃P₂ ends, before relaxing and in one cell of its face, in Mg₄P₃, Mg₂P at 0.4 Å, Mg₃P₃ at 2.2 Å, Mg₃P at 2.5 Å", "Hg₂GeSe₄(001) is made neutral by a partly filled outer plane, and ends, before relaxing and in 2 cells of its face, in Hg, Se₄ at 1.3 Å, Hg₂Ge₂ at 2.8 Å"], "other_endings": ["in the same DFT with Mg₃P₂ ending in Mg₃P₃, Mg₃P at 0.5 Å, Mg₄P₃ at 2.3 Å, Mg₂P at 2.5 Å, which ranks 0.02 J/m² behind: valence offset +0.10 eV, conduction offset −1.01 eV, dipole +0.45 eV and work of separation 0.68 J/m², with a bare ionisation energy of 5.44 eV for Mg₃P₂ and Se–P nearest across (its joined cell's furthest atom, of Hg, moved 2.23 Å; less sure, for a rearranged joined cell and the start of a reaction or of mixing)", "another pair of endings ties with the first, in this ranking or in the potential's alone, so its values could have come first"], "bonding": "shortest distance across 2.31 Å (Se–P, the film's atom first); contacts within 1.17 times their covalent radii and 0.7 Å of both atoms' shortest: Se–P 0.5 per nm² at 2.31 Å, Hg–P 1.5 per nm² at 2.40–2.44 Å, Se–Mg 5.9 per nm² at 2.57–2.98 Å, Hg–Mg 0.5 per nm² at 3.09 Å", "structure": {"cell_A": [[6.91, 9.772, 0.0], [-13.82, 9.772, 0.0], [0.0, 0.0, 56.0]], "symbols": "Mg Mg P Mg P P Mg P Mg Mg P Mg Mg Mg P P Mg Mg Mg P Mg Mg P Mg P P Mg P Mg Mg P Mg Mg Mg P P Mg Mg Mg P Mg Mg P Mg P P Mg P Mg Mg P Mg Mg Mg P P Mg Mg Mg P Mg Mg P Mg P P Mg P Mg Mg P Mg Mg Mg P P Mg Mg Mg P Mg Mg P Mg P P Mg P Mg Mg P Mg Mg Mg P P Mg Mg Mg P Mg Mg P Mg P P Mg P Mg Mg P Mg Mg Mg P P Mg Mg Mg P Mg Mg P Mg P P Mg P Mg Mg P Mg Mg Mg P P Mg Mg Mg P Mg Mg P Mg P P Mg P Mg Mg P Mg Mg Mg P P Mg Mg Mg P Mg Mg P Mg P P Mg P Mg Mg P Mg Mg Mg P P Mg Mg Mg P Mg Mg P Mg P P Mg P Mg Mg P Mg Mg Mg P P Mg Mg Mg P Hg Se Se Se Se Hg Ge Hg Ge Se Se Se Se Hg Hg Se Se Se Se Hg Ge Hg Ge Se Se Se Se Hg Hg Se Se Se Se Hg Ge Hg Ge Se Se Se Se Hg Hg Se Se Se Se Hg Ge Hg Ge Se Se Se Se Hg Hg Se Se Se Se Hg Ge Hg Ge Se Se Se Se Hg Hg Se Se Se Se Hg Ge Hg Ge Se Se Se Se Hg Hg Se Se Se Se Hg Ge Hg Ge Se Se Se Se Hg Hg Se Se Se Se Hg Ge Hg Ge Se Se Se Se Hg Hg Se Se Se Se Hg Ge Hg Ge Se Se Se Se Hg Hg Se Se Se Se Hg Ge Hg Ge Se Se Se Se Hg Hg Se Se Se Se Hg Ge Hg Ge Se Se Se Se Hg Hg Se Se Se Se Hg Ge Hg Ge Se Se Se Se Hg", "substrate_atoms": 200, "positions_from_the_learned_potential_A": [[0.94, 4.81, 7.29], [-9.51, 12.31, 7.28], [-8.83, 9.98, 7.14], [-6.39, 16.46, 7.55], [-12.03, 12.25, 7.37], [5.17, 7.39, 7.3], [2.83, 7.98, 7.58], [-1.51, 4.7, 7.52], [-4.1, 12.11, 7.83], [-11.17, 9.88, 7.87], [1.91, 6.11, 9.19], [5.89, 8.78, 9.26], [-7.91, 10.78, 9.33], [-9.27, 15.76, 9.3], [-8.76, 13.29, 9.5], [-1.92, 8.3, 9.43], [-6.26, 13.55, 9.56], [2.45, 3.57, 9.64], [-0.6, 6.09, 9.6], [-5.35, 11.12, 9.7], [-0.84, 9.65, 11.32], [2.42, 7.32, 11.38], [5.01, 7.45, 11.41], [-0.61, 2.58, 11.57], [-1.72, 4.9, 11.6], [-8.64, 9.78, 11.6], [-6.33, 16.98, 11.65], [-11.93, 12.11, 11.78], [-9.31, 12.25, 11.81], [-6.08, 9.87, 11.86], [-1.56, 8.44, 13.5], [-6.3, 13.45, 13.57], [-9.31, 16.06, 13.57], [-0.61, 6.0, 13.62], [1.89, 6.34, 13.7], [-5.02, 11.22, 13.7], [2.4, 3.87, 13.79], [0.97, 8.79, 13.84], [-12.85, 10.76, 13.84], [-8.8, 13.55, 13.9], [4.42, 9.77, 15.54], [-2.63, 7.52, 15.6], [-5.35, 14.77, 15.62], [-9.54, 11.93, 15.77], [-8.64, 17.1, 15.82], [-12.09, 12.22, 15.82], [-0.83, 2.73, 15.87], [1.89, 9.66, 16.02], [2.63, 7.14, 16.04], [-7.88, 14.66, 16.1], [-5.02, 10.88, 17.74], [2.49, 3.9, 17.8], [-0.97, 5.87, 17.8], [-12.76, 10.79, 17.85], [-1.89, 8.32, 17.94], [-8.8, 13.21, 17.94], [0.61, 8.66, 18.02], [5.85, 8.37, 18.07], [-7.52, 10.98, 18.07], [1.56, 6.22, 18.14], [-7.74, 14.56, 19.78], [-4.51, 12.18, 19.83], [1.56, 2.56, 19.85], [2.85, 7.46, 20.0], [-8.64, 9.77, 20.05], [-1.73, 4.89, 20.05], [-9.76, 12.09, 20.11], [-8.47, 16.99, 20.25], [-2.4, 7.36, 20.27], [0.83, 4.98, 20.33], [-8.51, 13.3, 21.99], [0.62, 8.53, 22.02], [-12.77, 11.14, 22.02], [-7.55, 10.87, 22.17], [-5.05, 11.18, 22.05], [1.92, 6.32, 22.15], [5.85, 8.72, 22.32], [-5.98, 13.65, 22.23], [-9.38, 15.64, 22.37], [-1.88, 8.69, 22.27], [0.97, 4.85, 23.99], [-9.58, 12.4, 24.13], [-8.75, 9.9, 24.31], [-6.02, 16.78, 24.24], [-12.14, 12.14, 24.33], [-8.64, 17.09, 24.48], [2.58, 7.58, 24.36], [-1.6, 4.76, 24.39], [-4.21, 12.13, 24.22], [-11.28, 9.75, 24.52], [1.7, 5.99, 26.13], [6.16, 8.86, 26.42], [-8.02, 10.87, 26.83], [-9.63, 15.67, 26.44], [-8.98, 13.23, 26.46], [-2.07, 8.32, 26.21], [-6.67, 13.45, 25.69], [2.21, 3.54, 26.59], [-0.75, 6.14, 26.44], [-5.4, 11.2, 26.15], [-2.51, 14.58, 7.29], [0.85, 12.31, 7.28], [1.54, 9.98, 7.14], [-2.94, 6.69, 7.55], [-1.67, 12.25, 7.37], [-5.2, 7.39, 7.3], [-7.54, 7.98, 7.58], [-4.97, 14.47, 7.52], [-0.65, 2.34, 7.83], [-0.81, 9.88, 7.87], [-8.46, 6.11, 9.19], [-4.47, 8.78, 9.26], [2.46, 10.78, 9.33], [-5.82, 5.99, 9.3], [1.61, 13.29, 9.5], [-5.38, 18.07, 9.43], [-2.81, 3.78, 9.56], [-1.0, 13.34, 9.64], [-4.05, 15.86, 9.6], [5.01, 11.12, 9.7], [-11.2, 9.65, 11.32], [-7.94, 7.32, 11.38], [-5.36, 7.45, 11.41], [-4.06, 12.35, 11.57], [-5.18, 14.67, 11.6], [1.72, 9.78, 11.6], [-2.88, 7.2, 11.65], [-1.56, 12.11, 11.78], [1.06, 12.25, 11.81], [4.28, 9.87, 11.86], [-5.02, 18.21, 13.5], [-2.85, 3.68, 13.57], [-5.85, 6.28, 13.57], [-4.06, 15.77, 13.62], [-8.47, 6.34, 13.7], [-1.56, 1.45, 13.7], [-1.06, 13.64, 13.79], [-9.4, 8.79, 13.84], [-2.49, 10.76, 13.84], [-5.35, 3.78, 13.9], [-5.94, 9.77, 15.54], [-6.08, 17.29, 15.6], [-1.89, 5.0, 15.62], [0.83, 11.93, 15.77], [-5.18, 7.33, 15.82], [-1.73, 12.22, 15.82], [-4.28, 12.5, 15.87], [-8.47, 9.66, 16.02], [-7.74, 7.14, 16.04], [-4.42, 4.89, 16.1], [-1.56, 1.11, 17.74], [-0.97, 13.68, 17.8], [-4.42, 15.64, 17.8], [-2.4, 10.79, 17.85], [-5.35, 18.09, 17.94], [1.56, 13.21, 17.94], [-9.76, 8.66, 18.02], [-4.51, 8.37, 18.07], [2.85, 10.98, 18.07], [-1.89, 16.0, 18.14], [-4.28, 4.79, 19.78], [-1.06, 2.41, 19.83], [-1.89, 12.33, 19.85], [-7.52, 7.46, 20.0], [1.73, 9.77, 20.05], [-5.18, 14.66, 20.05], [0.6, 12.09, 20.11], [-5.02, 7.21, 20.25], [-5.85, 17.13, 20.27], [-2.63, 14.75, 20.33], [1.88, 13.33, 21.94], [-9.72, 8.56, 22.09], [-2.4, 11.16, 21.99], [2.82, 10.86, 22.1], [-1.59, 1.4, 22.09], [-8.45, 6.35, 22.18], [-4.5, 8.77, 22.23], [-2.53, 3.86, 22.25], [-5.93, 5.9, 22.35], [-12.24, 8.66, 22.36], [-2.46, 14.74, 24.12], [0.8, 12.4, 24.01], [1.51, 9.85, 24.08], [-2.61, 7.03, 24.07], [-1.71, 12.25, 24.24], [-5.11, 7.44, 24.36], [-7.68, 7.62, 24.4], [-4.99, 14.56, 24.3], [-0.84, 2.25, 24.36], [-1.05, 9.8, 24.45], [-8.25, 5.92, 26.2], [-4.53, 8.83, 26.62], [2.34, 10.78, 26.28], [-5.76, 5.71, 26.1], [1.48, 13.09, 26.32], [-5.19, 17.99, 26.37], [-3.03, 3.67, 26.15], [-1.01, 13.15, 26.62], [-9.94, 7.24, 27.34], [4.84, 10.91, 26.21], [-1.07, 4.62, 48.86], [-3.45, 3.97, 48.66], [-0.08, 13.41, 48.77], [0.25, 8.87, 48.78], [-3.3, 8.54, 48.65], [0.08, 11.14, 47.44], [4.04, 11.79, 47.24], [-3.37, 6.24, 46.89], [0.73, 7.22, 47.24], [2.28, 11.33, 45.74], [-5.74, 6.05, 45.73], [-1.01, 6.45, 45.73], [-2.13, 10.94, 45.74], [-5.11, 3.81, 44.38], [-1.65, 8.69, 44.38], [-0.47, 12.94, 43.1], [0.62, 9.32, 43.1], [-3.92, 8.06, 43.1], [-2.84, 4.43, 43.1], [0.65, 7.06, 41.6], [0.08, 11.13, 41.64], [-2.8, 2.18, 41.6], [-3.38, 6.24, 41.64], [-1.68, 10.52, 40.16], [1.83, 11.75, 40.16], [-5.13, 5.64, 40.16], [-1.63, 6.86, 40.16], [2.38, 9.51, 38.79], [-1.08, 4.62, 38.79], [0.11, 8.87, 37.51], [-3.42, 8.51, 37.51], [-3.34, 3.98, 37.51], [0.04, 13.39, 37.51], [-3.38, 6.25, 36.0], [0.65, 7.06, 36.05], [0.08, 11.13, 36.0], [-2.8, 2.17, 36.05], [-1.1, 6.45, 34.56], [-2.2, 10.93, 34.57], [2.35, 11.34, 34.56], [-5.66, 6.04, 34.57], [-1.72, 8.67, 33.31], [-5.04, 3.82, 33.27], [-3.66, 8.16, 31.51], [-3.03, 4.46, 31.54], [-0.13, 13.18, 31.39], [0.4, 9.47, 31.8], [-6.65, 5.68, 30.13], [-3.02, 6.32, 30.09], [-4.04, 10.54, 30.35], [0.05, 11.16, 30.11], [-4.81, 6.58, 28.45], [-0.94, 6.02, 29.03], [-1.84, 11.25, 28.66], [1.77, 10.12, 28.75], [-4.27, 12.83, 27.53], [-10.28, 11.14, 48.86], [-12.66, 10.48, 48.66], [4.52, 10.15, 48.77], [-8.97, 15.38, 48.78], [1.31, 5.28, 48.65], [4.68, 7.88, 47.44], [-5.17, 18.31, 47.24], [1.23, 2.99, 46.89], [-8.49, 13.74, 47.24], [-6.93, 17.85, 45.74], [-1.13, 2.8, 45.73], [-10.22, 12.96, 45.73], [2.48, 7.68, 45.74], [-0.5, 0.55, 44.38], [2.95, 5.43, 44.38], [4.14, 9.68, 43.1], [-8.6, 15.84, 43.1], [0.69, 4.8, 43.1], [-12.05, 10.95, 43.1], [-8.56, 13.58, 41.6], [4.68, 7.87, 41.64], [-12.02, 8.69, 41.6], [1.23, 2.99, 41.64], [2.93, 7.27, 40.16], [-7.39, 18.26, 40.16], [-0.53, 2.38, 40.16], [-10.84, 13.37, 40.16], [-6.84, 16.02, 38.79], [-10.29, 11.13, 38.79], [-9.1, 15.38, 37.51], [1.19, 5.25, 37.51], [-12.56, 10.5, 37.51], [4.65, 10.13, 37.51], [1.23, 2.99, 36.0], [-8.56, 13.57, 36.05], [4.68, 7.88, 36.0], [-12.02, 8.69, 36.05], [-10.32, 12.97, 34.56], [2.4, 7.67, 34.57], [-6.86, 17.85, 34.56], [-1.05, 2.79, 34.57], [3.08, 5.46, 33.41], [-0.59, 0.5, 33.3], [0.83, 4.97, 32.1], [-12.09, 11.07, 32.21], [4.13, 9.94, 31.72], [-8.57, 15.91, 31.87], [-1.77, 2.24, 30.34], [0.73, 2.96, 30.74], [1.05, 7.16, 30.59], [4.77, 8.03, 30.42], [-1.26, 2.69, 27.71], [-11.29, 12.69, 29.1], [3.26, 7.17, 28.81], [-7.23, 18.45, 29.09], [-0.2, 9.02, 27.54], [-5.67, 7.88, 48.86], [-8.05, 7.22, 48.66], [-4.69, 16.66, 48.77], [-4.36, 12.13, 48.78], [-7.9, 11.8, 48.65], [-4.53, 14.39, 47.44], [-0.57, 15.05, 47.24], [-7.98, 9.5, 46.89], [-3.88, 10.48, 47.24], [-2.32, 14.59, 45.74], [-10.35, 9.31, 45.73], [-5.62, 9.71, 45.73], [-6.73, 14.2, 45.74], [-9.72, 7.06, 44.38], [-6.26, 11.95, 44.38], [-5.07, 16.2, 43.1], [-3.99, 12.58, 43.1], [-8.53, 11.31, 43.1], [-7.45, 7.69, 43.1], [-3.96, 10.32, 41.6], [-4.53, 14.39, 41.64], [-7.41, 5.43, 41.6], [-7.99, 9.5, 41.64], [-6.28, 13.78, 40.16], [-2.78, 15.0, 40.16], [-9.74, 8.89, 40.16], [-6.23, 10.12, 40.16], [-2.23, 12.76, 38.79], [-5.69, 7.88, 38.79], [-4.5, 12.13, 37.51], [-8.02, 11.76, 37.51], [-7.95, 7.24, 37.51], [-4.57, 16.65, 37.51], [-7.99, 9.5, 36.0], [-3.95, 10.32, 36.05], [-4.53, 14.39, 36.0], [-7.41, 5.43, 36.05], [-5.71, 9.71, 34.56], [-6.81, 14.19, 34.57], [-2.25, 14.59, 34.56], [-10.26, 9.3, 34.57], [-6.47, 11.9, 33.22], [-9.67, 7.05, 33.25], [-8.58, 11.32, 31.81], [-7.47, 7.62, 31.79], [-5.04, 16.43, 31.87], [-4.17, 12.69, 31.9], [-11.83, 9.07, 30.54], [-7.96, 9.52, 30.46], [-9.67, 14.25, 30.23], [-4.81, 14.51, 30.51], [-9.72, 9.33, 28.83], [-6.31, 10.03, 28.85], [-6.72, 14.11, 29.06], [-3.1, 14.78, 28.86], [-6.06, 16.14, 27.68]], "relaxed_positions_A": [[0.94, 4.81, 7.29], [-9.51, 12.31, 7.28], [-8.83, 9.98, 7.14], [-6.39, 16.46, 7.55], [-12.03, 12.25, 7.37], [5.17, 7.39, 7.3], [2.83, 7.98, 7.58], [-1.51, 4.7, 7.52], [-4.1, 12.11, 7.83], [-11.17, 9.88, 7.87], [1.91, 6.11, 9.19], [5.89, 8.78, 9.26], [-7.91, 10.78, 9.33], [-9.27, 15.76, 9.3], [-8.76, 13.29, 9.5], [-1.92, 8.3, 9.43], [-6.26, 13.55, 9.56], [2.45, 3.57, 9.64], [-0.6, 6.09, 9.6], [-5.35, 11.12, 9.7], [-0.84, 9.65, 11.32], [2.42, 7.32, 11.38], [5.01, 7.45, 11.41], [-0.61, 2.58, 11.57], [-1.72, 4.9, 11.6], [-8.64, 9.78, 11.6], [-6.33, 16.98, 11.65], [-11.93, 12.11, 11.78], [-9.31, 12.25, 11.81], [-6.08, 9.87, 11.86], [-1.56, 8.44, 13.5], [-6.3, 13.45, 13.57], [-9.31, 16.06, 13.57], [-0.61, 6.0, 13.62], [1.89, 6.34, 13.7], [-5.02, 11.22, 13.7], [2.4, 3.87, 13.79], [0.97, 8.79, 13.84], [-12.85, 10.76, 13.84], [-8.8, 13.55, 13.9], [4.42, 9.77, 15.54], [-2.63, 7.52, 15.6], [-5.35, 14.77, 15.62], [-9.54, 11.93, 15.77], [-8.64, 17.1, 15.82], [-12.09, 12.22, 15.82], [-0.83, 2.73, 15.87], [1.89, 9.66, 16.02], [2.63, 7.14, 16.04], [-7.88, 14.66, 16.1], [-5.02, 10.88, 17.74], [2.49, 3.9, 17.8], [-0.97, 5.87, 17.8], [-12.76, 10.79, 17.85], [-1.89, 8.32, 17.94], [-8.8, 13.21, 17.94], [0.61, 8.66, 18.02], [5.85, 8.37, 18.07], [-7.52, 10.98, 18.07], [1.56, 6.22, 18.14], [-7.74, 14.56, 19.78], [-4.51, 12.18, 19.83], [1.56, 2.56, 19.85], [2.85, 7.46, 20.0], [-8.64, 9.77, 20.05], [-1.73, 4.89, 20.05], [-9.76, 12.09, 20.11], [-8.47, 16.99, 20.25], [-2.4, 7.36, 20.27], [0.83, 4.98, 20.33], [-8.51, 13.3, 22.01], [0.61, 8.54, 22.02], [-12.76, 11.15, 22.03], [-7.55, 10.87, 22.17], [-5.05, 11.19, 22.06], [1.92, 6.32, 22.16], [5.85, 8.73, 22.33], [-5.97, 13.66, 22.24], [-9.38, 15.64, 22.38], [-1.88, 8.69, 22.29], [0.98, 4.86, 24.01], [-9.58, 12.41, 24.17], [-8.75, 9.91, 24.32], [-6.01, 16.79, 24.26], [-12.13, 12.14, 24.36], [-8.63, 17.1, 24.49], [2.58, 7.6, 24.38], [-1.6, 4.75, 24.42], [-4.21, 12.12, 24.24], [-11.29, 9.73, 24.55], [1.71, 6.01, 26.17], [6.16, 8.86, 26.43], [-8.0, 10.86, 26.82], [-9.61, 15.65, 26.4], [-8.97, 13.23, 26.51], [-2.05, 8.31, 26.24], [-6.67, 13.43, 25.7], [2.21, 3.55, 26.62], [-0.75, 6.11, 26.46], [-5.42, 11.18, 26.16], [-2.51, 14.58, 7.29], [0.85, 12.31, 7.28], [1.54, 9.98, 7.14], [-2.94, 6.69, 7.55], [-1.67, 12.25, 7.37], [-5.2, 7.39, 7.3], [-7.54, 7.98, 7.58], [-4.97, 14.47, 7.52], [-0.65, 2.34, 7.83], [-0.81, 9.88, 7.87], [-8.46, 6.11, 9.19], [-4.47, 8.78, 9.26], [2.46, 10.78, 9.33], [-5.82, 5.99, 9.3], [1.61, 13.29, 9.5], [-5.38, 18.07, 9.43], [-2.81, 3.78, 9.56], [-1.0, 13.34, 9.64], [-4.05, 15.86, 9.6], [5.01, 11.12, 9.7], [-11.2, 9.65, 11.32], [-7.94, 7.32, 11.38], [-5.36, 7.45, 11.41], [-4.06, 12.35, 11.57], [-5.18, 14.67, 11.6], [1.72, 9.78, 11.6], [-2.88, 7.2, 11.65], [-1.56, 12.11, 11.78], [1.06, 12.25, 11.81], [4.28, 9.87, 11.86], [-5.02, 18.21, 13.5], [-2.85, 3.68, 13.57], [-5.85, 6.28, 13.57], [-4.06, 15.77, 13.62], [-8.47, 6.34, 13.7], [-1.56, 1.45, 13.7], [-1.06, 13.64, 13.79], [-9.4, 8.79, 13.84], [-2.49, 10.76, 13.84], [-5.35, 3.78, 13.9], [-5.94, 9.77, 15.54], [-6.08, 17.29, 15.6], [-1.89, 5.0, 15.62], [0.83, 11.93, 15.77], [-5.18, 7.33, 15.82], [-1.73, 12.22, 15.82], [-4.28, 12.5, 15.87], [-8.47, 9.66, 16.02], [-7.74, 7.14, 16.04], [-4.42, 4.89, 16.1], [-1.56, 1.11, 17.74], [-0.97, 13.68, 17.8], [-4.42, 15.64, 17.8], [-2.4, 10.79, 17.85], [-5.35, 18.09, 17.94], [1.56, 13.21, 17.94], [-9.76, 8.66, 18.02], [-4.51, 8.37, 18.07], [2.85, 10.98, 18.07], [-1.89, 16.0, 18.14], [-4.28, 4.79, 19.78], [-1.06, 2.41, 19.83], [-1.89, 12.33, 19.85], [-7.52, 7.46, 20.0], [1.73, 9.77, 20.05], [-5.18, 14.66, 20.05], [0.6, 12.09, 20.11], [-5.02, 7.21, 20.25], [-5.85, 17.13, 20.27], [-2.63, 14.75, 20.33], [1.88, 13.33, 21.95], [-9.72, 8.56, 22.09], [-2.4, 11.17, 21.99], [2.83, 10.87, 22.1], [-1.58, 1.41, 22.1], [-8.45, 6.35, 22.19], [-4.5, 8.77, 22.24], [-2.52, 3.87, 22.26], [-5.93, 5.89, 22.35], [-12.24, 8.67, 22.38], [-2.46, 14.75, 24.14], [0.81, 12.41, 24.03], [1.51, 9.86, 24.09], [-2.59, 7.03, 24.08], [-1.72, 12.25, 24.26], [-5.1, 7.43, 24.37], [-7.67, 7.63, 24.4], [-4.99, 14.56, 24.33], [-0.84, 2.24, 24.38], [-1.05, 9.8, 24.47], [-8.25, 5.94, 26.22], [-4.5, 8.83, 26.58], [2.31, 10.76, 26.31], [-5.78, 5.71, 26.11], [1.46, 13.08, 26.37], [-5.21, 17.96, 26.41], [-3.06, 3.64, 26.14], [-1.03, 13.16, 26.61], [-9.96, 7.23, 27.38], [4.83, 10.92, 26.23], [-1.08, 4.63, 48.86], [-3.46, 3.97, 48.66], [-0.1, 13.41, 48.78], [0.23, 8.87, 48.78], [-3.31, 8.54, 48.66], [0.06, 11.14, 47.44], [4.02, 11.8, 47.25], [-3.39, 6.25, 46.89], [0.71, 7.23, 47.25], [2.27, 11.34, 45.74], [-5.76, 6.06, 45.73], [-1.02, 6.45, 45.73], [-2.14, 10.94, 45.74], [-5.13, 3.81, 44.38], [-1.67, 8.7, 44.38], [-0.48, 12.95, 43.11], [0.6, 9.33, 43.11], [-3.94, 8.06, 43.11], [-2.86, 4.44, 43.11], [0.63, 7.07, 41.6], [0.06, 11.14, 41.65], [-2.82, 2.18, 41.6], [-3.4, 6.25, 41.65], [-1.69, 10.53, 40.16], [1.81, 11.75, 40.16], [-5.15, 5.64, 40.16], [-1.64, 6.86, 40.16], [2.36, 9.51, 38.79], [-1.1, 4.62, 38.79], [0.09, 8.87, 37.51], [-3.43, 8.51, 37.51], [-3.36, 3.99, 37.51], [0.02, 13.4, 37.51], [-3.4, 6.25, 36.01], [0.64, 7.06, 36.05], [0.06, 11.14, 36.01], [-2.82, 2.18, 36.05], [-1.12, 6.46, 34.57], [-2.22, 10.94, 34.57], [2.34, 11.34, 34.57], [-5.67, 6.05, 34.57], [-1.74, 8.67, 33.29], [-5.03, 3.83, 33.25], [-3.7, 8.17, 31.54], [-3.01, 4.48, 31.58], [-0.18, 13.17, 31.45], [0.41, 9.48, 31.85], [-6.65, 5.64, 30.15], [-3.05, 6.34, 30.12], [-4.04, 10.56, 30.34], [0.05, 11.16, 30.16], [-4.84, 6.57, 28.49], [-0.97, 6.02, 29.07], [-1.84, 11.22, 28.71], [1.79, 10.15, 28.81], [-4.28, 12.83, 27.56], [-10.3, 11.14, 48.86], [-12.68, 10.49, 48.66], [4.51, 10.15, 48.78], [-8.98, 15.39, 48.78], [1.29, 5.29, 48.66], [4.67, 7.88, 47.44], [-5.19, 18.31, 47.25], [1.22, 2.99, 46.89], [-8.5, 13.74, 47.25], [-6.95, 17.85, 45.74], [-1.15, 2.8, 45.73], [-10.24, 12.97, 45.73], [2.46, 7.69, 45.74], [-0.52, 0.55, 44.38], [2.94, 5.44, 44.38], [4.12, 9.69, 43.11], [-8.61, 15.84, 43.11], [0.67, 4.8, 43.11], [-12.07, 10.95, 43.11], [-8.58, 13.58, 41.6], [4.67, 7.88, 41.65], [-12.03, 8.69, 41.6], [1.21, 2.99, 41.65], [2.91, 7.27, 40.16], [-7.4, 18.27, 40.16], [-0.54, 2.38, 40.16], [-10.86, 13.38, 40.16], [-6.85, 16.03, 38.79], [-10.31, 11.14, 38.79], [-9.12, 15.39, 37.51], [1.18, 5.25, 37.51], [-12.57, 10.5, 37.51], [4.63, 10.14, 37.51], [1.21, 2.99, 36.01], [-8.58, 13.58, 36.05], [4.67, 7.88, 36.01], [-12.03, 8.69, 36.05], [-10.33, 12.97, 34.57], [2.39, 7.68, 34.57], [-6.88, 17.86, 34.57], [-1.07, 2.79, 34.57], [3.1, 5.46, 33.34], [-0.6, 0.5, 33.26], [0.82, 4.95, 32.12], [-12.1, 11.04, 32.23], [4.1, 9.98, 31.75], [-8.56, 15.94, 31.87], [-1.8, 2.24, 30.31], [0.72, 2.94, 30.77], [0.99, 7.17, 30.63], [4.72, 8.06, 30.45], [-1.27, 2.7, 27.73], [-11.31, 12.69, 29.14], [3.2, 7.18, 28.85], [-7.27, 18.43, 29.11], [-0.17, 9.0, 27.58], [-5.69, 7.89, 48.86], [-8.07, 7.23, 48.66], [-4.71, 16.67, 48.78], [-4.38, 12.13, 48.78], [-7.92, 11.8, 48.66], [-4.55, 14.4, 47.44], [-0.58, 15.06, 47.25], [-8.0, 9.51, 46.89], [-3.9, 10.49, 47.25], [-2.34, 14.6, 45.74], [-10.36, 9.32, 45.73], [-5.63, 9.71, 45.73], [-6.75, 14.2, 45.74], [-9.73, 7.07, 44.38], [-6.28, 11.95, 44.38], [-5.09, 16.2, 43.11], [-4.01, 12.58, 43.11], [-8.54, 11.32, 43.11], [-7.46, 7.7, 43.11], [-3.97, 10.32, 41.6], [-4.55, 14.39, 41.65], [-7.43, 5.44, 41.6], [-8.0, 9.51, 41.65], [-6.3, 13.79, 40.16], [-2.8, 15.01, 40.16], [-9.76, 8.9, 40.16], [-6.25, 10.12, 40.16], [-2.25, 12.77, 38.79], [-5.7, 7.88, 38.79], [-4.51, 12.13, 37.51], [-8.04, 11.77, 37.51], [-7.97, 7.25, 37.51], [-4.58, 16.65, 37.51], [-8.0, 9.51, 36.01], [-3.97, 10.32, 36.05], [-4.55, 14.4, 36.01], [-7.43, 5.44, 36.05], [-5.73, 9.71, 34.57], [-6.83, 14.19, 34.57], [-2.27, 14.6, 34.57], [-10.28, 9.31, 34.57], [-6.48, 11.91, 33.17], [-9.67, 7.07, 33.22], [-8.63, 11.26, 31.89], [-7.46, 7.59, 31.82], [-5.07, 16.41, 31.92], [-4.17, 12.69, 31.95], [-11.87, 9.04, 30.54], [-7.96, 9.51, 30.5], [-9.7, 14.33, 30.19], [-4.81, 14.5, 30.55], [-9.73, 9.31, 28.89], [-6.32, 10.04, 28.91], [-6.72, 14.06, 29.12], [-3.1, 14.77, 28.9], [-6.07, 16.08, 27.7]], "largest_force_eV_per_A": 0.021}, "notes_on_the_results": {"warnings": ["Hg₂GeSe₄'s bare levels, and so the dipole, are those of its partly filled plane, and may be far from a real surface's. So may the line-up, where the crystals hardly bond.", "The joined cell has rearranged, moving an atom of Mg in Mg₃P₂ by 1.7 Å and an atom of Hg in Hg₂GeSe₄ by 2.6 Å, and another search could end elsewhere.", "The crystals have begun to react or mix, and the values include that. These atoms have lost at least half of their shortest bonds to their own crystal, and are bonded to the other: 1 Se of Hg₂GeSe₄ (from Ge to P)."]}, "run_times": ["structure search with the learned potential PET-MAD and D3 (368 atoms): 1,670 s on 16 vCPUs (Intel Xeon).", "r²SCAN+rVV10 potentials and edges of a bulk crystal in our DFT code, 2 runs (7 to 40 atoms): 12 to 16 s each on 16 vCPUs (AMD EPYC, Intel Xeon).", "HSE06 band edges of a bulk crystal in our DFT code, 2 runs (7 to 40 atoms): 19 to 53 s each on 16 vCPUs (AMD EPYC, Intel Xeon).", "r²SCAN+rVV10 relaxation of a slab in our DFT code, 2 runs (368 atoms): 1,591 to 2,666 s each on 60 vCPUs (AMD EPYC, Intel Xeon).", "r²SCAN+rVV10 single point of a slab in our DFT code, 2 runs (368 atoms): 262 to 395 s each on 60 vCPUs (AMD EPYC, Intel Xeon).", "r²SCAN+rVV10 relaxation of a slab in our DFT code, 3 runs (168 to 200 atoms): 220 to 415 s each on 16 vCPUs (AMD EPYC, Intel Xeon).", "r²SCAN+rVV10 single point of a slab in our DFT code, 3 runs (168 to 200 atoms): 91 to 303 s each on 16 vCPUs (AMD EPYC)."]}